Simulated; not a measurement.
{"property": "segregation of a dopant, solute or vacancy to a planar fault", "host": "SiC", "host_structure": "6H", "fault": "single Shockley stacking fault (4,2) on (0 0 0 1)", "guest": "Hf on a site of Si, neutral", "series": ["Guests on sites of Si at the single Shockley stacking fault (4,2) on (0 0 0 1) in 6H-SiC"], "definition": "A segregation energy is that of the cell with the guest at a site, less that with it at the reference, 13.5 Å from the fault's middle. A negative one means that the fault binds the guest. The fault's numbers are Zhdanov's, counted towards the Si face. The record is for this charge alone, which needn't be the stable one. The perfect crystal has three unlike sites, of which two were tried far from the fault, and the reference is the lower, which is cubic. Far from the fault the hexagonal one lies 0.211 eV higher in r²SCAN, and that much of such a site's energy isn't the fault's doing.", "method": "r²SCAN, with plane waves and PAW, in a fixed periodic cell of 288 sites, in which the faults lie 30 Å apart and the guest 10.7 Å from its images. The learned potential PET-MAD, which knows no charge, relaxed 24 starts, with the guest or its neighbours pushed off each site. r²SCAN relaxed every atom, from each ideal site, shaken and without symmetry. The plane waves faded out smoothly about a cutoff of 390 eV, with Gaussian smearing of 0.01 eV, and energies are taken to zero width. The k-mesh was 2×2×1, shifted off Γ. The DFT code's search for lower electronic states ran on each final structure, and included magnetic ones. HSE06 and PBEsol repeated the main sites as single points on r²SCAN's structures, at 390 and 390 eV. The structures were scaled by 1.000 for PBEsol, which brings the pure host to that functional's own volume. There is no spin–orbit coupling, and no vibration or temperature. Neighbours are listed out to 2.30 Å, or to 1.22 times the nearest one's distance if that is more.", "known_errors": "No segregation energy has been checked against a measurement. Wider or longer cells moved ten guests' energies by 0.003 eV (3%) on average, and at most by 0.019. A search with about three times the starts, and harder shakes, changed one of 32 cases drawn at random by over 0.01 eV: an interstitial H, by 0.08. None of those guests had a lone pair.", "segregation_energy_on_the_site_nearest_the_fault's_middle_eV": {"r2SCAN": 0.182, "HSE06": 0.19, "PBEsol": 0.143}, "agreement": "The methods agree on the sign. They span 0.047, or 27% of their mean size.", "lowest_site_near_the_fault": {"height_ang": 4.09, "segregation_energy_eV": {"r2SCAN": -0.01, "HSE06": -0.011, "PBEsol": -0.01}}, "sites": [{"height_ang": -0.95, "segregation_energy_eV": {"r2SCAN": 0.182, "HSE06": 0.19, "PBEsol": 0.143}, "r2SCAN": {"without_the_guest": {"stacking": "cubic", "neighbours_ang": "4 C at 1.886", "bader_charge_e": 2.89}, "neighbours_ang": "3 C at 2.086, 1 C at 2.093", "move_off_the_site_ang": 0.01, "bader_charge_e": 2.07, "gap_on_a_mesh_that_misses_the_band_edges_eV": 2.49}}, {"height_ang": 1.57, "segregation_energy_eV": {"r2SCAN": 0.207, "HSE06": 0.208, "PBEsol": 0.182}, "r2SCAN": {"without_the_guest": {"stacking": "hexagonal", "neighbours_ang": "3 C at 1.886, 1 C at 1.894", "bader_charge_e": 2.89}, "neighbours_ang": "4 C at 2.087", "move_off_the_site_ang": 0.0, "bader_charge_e": 2.08, "gap_on_a_mesh_that_misses_the_band_edges_eV": 2.48}}, {"height_ang": -3.47, "segregation_energy_eV": {"r2SCAN": 0.197}, "r2SCAN": {"without_the_guest": {"stacking": "cubic", "neighbours_ang": "4 C at 1.886", "bader_charge_e": 2.89}, "neighbours_ang": "3 C at 2.086, 1 C at 2.094", "move_off_the_site_ang": 0.0, "bader_charge_e": 2.07, "gap_on_a_mesh_that_misses_the_band_edges_eV": 2.48}}, {"height_ang": 4.09, "segregation_energy_eV": {"r2SCAN": -0.01, "HSE06": -0.011, "PBEsol": -0.01}, "r2SCAN": {"without_the_guest": {"stacking": "cubic", "neighbours_ang": "4 C at 1.885", "bader_charge_e": 2.9}, "neighbours_ang": "3 C at 2.091, 1 C at 2.112", "move_off_the_site_ang": 0.06, "bader_charge_e": 2.1, "gap_on_a_mesh_that_misses_the_band_edges_eV": 2.53}}, {"height_ang": -13.54, "role": "the reference", "stands_at_eV": 0.0, "r2SCAN": {"without_the_guest": {"stacking": "cubic", "neighbours_ang": "4 C at 1.885", "bader_charge_e": 2.9}, "neighbours_ang": "3 C at 2.091, 1 C at 2.113", "move_off_the_site_ang": 0.07, "bader_charge_e": 2.1, "gap_on_a_mesh_that_misses_the_band_edges_eV": 2.56}}, {"height_ang": 14.16, "segregation_energy_eV": {"r2SCAN": 0.211}, "r2SCAN": {"without_the_guest": {"stacking": "hexagonal", "neighbours_ang": "3 C at 1.886, 1 C at 1.894", "bader_charge_e": 2.88}, "neighbours_ang": "4 C at 2.088", "move_off_the_site_ang": 0.0, "bader_charge_e": 2.08, "gap_on_a_mesh_that_misses_the_band_edges_eV": 2.55}}], "relaxation_volume_at_the_reference_from_the_cell's_pressure_r2SCAN_ang3": 10.1, "clean_fault_r2SCAN": {"energy_mJ_per_m2": 2.3, "expansion_along_the_normal_ang": 0.0, "volume_for_each_site_ang3": 10.33}, "perfect_crystal_r2SCAN": {"space_group": "P6_3mc (186)", "unstrained_cell_to_which_the_indices_refer": {"a_ang": 3.079, "b_ang": 3.079, "c_ang": 15.107, "alpha": 90.0, "beta": 90.0, "gamma": 120.0}, "bulk_modulus_at_fixed_shape_and_sites_GPa": 227, "unstrained_gap_eV": 2.4}, "structures_r2SCAN": {"about": "The atoms are those nearest the guest, in Å from it, with z along the fault's normal.", "cell_ang": [[9.236, -5.332, 0.0], [0.0, 10.664, 0.0], [-1.539, -0.889, 30.214]], "at_a_height_of_-0.95_ang": ["Hf 0.000 0.000 0.000", "C -1.700 -0.982 -0.705", "C 1.701 -0.982 -0.705", "C 0.000 1.964 -0.705", "C 0.000 0.000 2.093", "Si 1.551 2.707 -0.013", "Si 3.120 -0.011 -0.013", "Si -1.569 -2.697 -0.013", "Si 1.569 -2.697 -0.013", "Si -3.120 -0.011 -0.013", "Si -1.551 2.707 -0.013", "Si 1.555 0.898 2.562", "Si 0.000 -1.796 2.562", "Si -1.555 0.898 2.562", "Si -1.569 -0.906 -2.559", "Si 1.569 -0.906 -2.559", "Si 0.000 1.811 -2.559"], "at_the_reference": ["Hf 0.000 0.000 0.000", "C -1.726 0.996 -0.634", "C 0.000 -1.992 -0.634", "C 1.725 0.996 -0.634", "C 0.000 0.000 2.113", "C 0.000 0.000 -3.039", "Si -1.585 0.915 -2.480", "Si 0.000 -1.830 -2.480", "Si 1.584 0.915 -2.480", "Si 1.572 2.702 0.061", "Si 3.126 0.011 0.061", "Si -1.553 -2.713 0.061", "Si 1.553 -2.713 0.061", "Si -3.126 0.011 0.061", "Si -1.573 2.702 0.061", "Si -1.549 -0.894 2.614", "Si 0.000 1.789 2.614", "Si 1.549 -0.894 2.614"]}, "run_times": ["r²SCAN relaxation of the perfect crystal, in the DFT code (12 atoms): 18 s on 8 vCPUs (AMD EPYC).", "r²SCAN relaxation of a fault, with single points of it and of the perfect crystal, in the DFT code (24 atoms): 81 s on 16 vCPUs (Intel Xeon 6975P-C).", "a search of a guest's sites and forms on the learned potential PET-MAD (288 atoms): 220 s on 16 vCPUs (AMD EPYC).", "r²SCAN runs of the wide cell without a guest, in the DFT code, 2 runs (288 atoms): 14 to 174 s each on 16 vCPUs (AMD EPYC, AMD EPYC 9755).", "r²SCAN relaxation and single point of a guest at one site, in the DFT code, 6 runs (288 atoms): 212 to 686 s each on 16 vCPUs (AMD EPYC, Intel Xeon, Intel Xeon Platinum 8488C).", "HSE06 single points on r²SCAN's structures, in the DFT code (288 atoms): 56 s on one H100.", "PBEsol search for the perfect crystal's volume, in the DFT code (12 atoms): 4 s on 8 vCPUs (AMD EPYC).", "PBEsol single points on r²SCAN's structures, in the DFT code, 4 runs (288 atoms): 131 to 220 s each on 16 vCPUs (AMD EPYC 9755)."]}